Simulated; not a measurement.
{"formula": "K3AcAs2S8", "space_group": "C2/c", "property": "orbital make-up of the electronic states", "method": {"name": "r²SCAN+rVV10, with Löwdin's projections of the states", "program": "our DFT code", "known_error": "In our tests on 61 crystals, our DFT code and VASP agreed within 0.05 eV on a centre and 1 point on a share nine times in ten, but another choice of orbitals often changes a share by 10 to 60% of itself, and typically moves a centre by 0.1 eV, or by 0.3 for an early metal's d and 0.7 for a metal's p."}, "notes": ["Our DFT code projects the states on free atoms' orbitals, made orthogonal by Löwdin's method, and our own script averages over energy, so counts and shares are approximate.", "A shell's centre is the mean energy of the middle 80% of its filled states, over all its element's atoms, and its marks are the means around their 10% and 90% points. Its count includes its share of the bonds, so a formally empty shell has one too.", "Energies are from the valence-band top, and states are counted down to −12 eV, or −17 for K 3p, Ac 6d, As 4s, As 4p and S 3p. A shell may have gaps between its marks, so its centre is a mean and needn't be a level. Weight in a distant band can pull a mark far out, and the centre too.", "The shares of the highest filled and the lowest empty state are means over any states that are degenerate with them. Those within 0.3 eV can differ, since a flatter band nearby can outweigh that state.", "The rest of the states lies in shells that aren't named, such as most elements' outer s, or in no orbital, as between the atoms. Most metals' empty p shells aren't projected on, so their neighbours' counts and shares take in part of that weight.", "The d shell of Ac is wide enough to take in part of the neighbours' states, so its weight in the filled states can be too high.", "The f shell of Ac is empty in the free atom, so its count is mixed in from other states, and its weight in the filled states depends much on the projection.", "The values leave out spin–orbit coupling.", "The remaining notes are on the crystal's structure and ground state.", "The gap in r²SCAN+rVV10 is typically 20 to 30% too narrow, by our tests."], "values": {"filled_shells": {"K 3p": {"electrons_per_atom": 6.0, "centre_eV": -12.77, "lower_mark_eV": -13.3, "upper_mark_eV": -12.3}, "Ac 6d": {"electrons_per_atom": 1.8, "centre_eV": null, "lower_mark_eV": null, "upper_mark_eV": -0.8}, "Ac 5f": {"electrons_per_atom": 0.4, "centre_eV": -2.0, "lower_mark_eV": -7.6, "upper_mark_eV": -0.5}, "As 4s": {"electrons_per_atom": 1.4, "centre_eV": -12.76, "lower_mark_eV": -15.4, "upper_mark_eV": -8.0}, "As 4p": {"electrons_per_atom": 2.7, "centre_eV": null, "lower_mark_eV": null, "upper_mark_eV": -4.0}, "S 3p": {"electrons_per_atom": 4.7, "centre_eV": -1.75, "lower_mark_eV": -4.9, "upper_mark_eV": -0.4}}, "shares_within_0.3_eV_of_the_valence_band_top_percent": {"S 3p": 95, "Ac 6d": 1, "Ac 5f": 1, "the rest": 2}, "shares_within_0.3_eV_of_the_conduction_band_bottom_percent": {"S 3p": 50, "As 4s": 24, "Ac 6d": 6, "Ac 5f": 2, "As 4p": 1, "the rest": 16}, "shares_of_the_highest_filled_state_percent": {"S 3p": 97, "Ac 5f": 1, "the rest": 2}, "shares_of_the_lowest_empty_state_percent": {"S 3p": 47, "As 4s": 22, "Ac 6d": 6, "Ac 5f": 1, "As 4p": 1, "the rest": 23}}, "structure": {"cell": {"a": 10.535, "b": 18.921, "c": 8.808, "beta": 115.53}, "sites": [["K", "4a", 0, 0, 0], ["K", "4e", 0, 0.2383, 0.25], ["K", "4e", 0, 0.4992, 0.25], ["Ac", "4e", 0, 0.7422, 0.25], ["As", "8f", 0.2189, 0.3814, 0.1136], ["S", "8f", 0.0072, 0.3633, 0.4991], ["S", "8f", 0.1919, 0.1725, 0.6437], ["S", "8f", 0.2011, 0.1654, 0.0567], ["S", "8f", 0.2429, 0.0079, 0.8658]], "relaxed_in": "r²SCAN+rVV10", "starting_structure": "a guess, made by putting other elements into another crystal's structure, and relaxing or resizing it with learned potentials"}, "ground_state": {"method": "r²SCAN+rVV10", "program": "our DFT code", "energy_above_hull_meV_per_atom": 0, "magnetic_order": "none"}, "notes_on_the_results": {"notes": ["Part of Ac 6d lies far down, among the s bands, which pull its lower mark down to −12.6 eV, and can pull its centre too, which comes out at −3.85 eV, so neither is given as a value.", "Part of As 4p lies far down, among the s bands, which pull its lower mark down to −12.3 eV, and can pull its centre too, which comes out at −6.59 eV, so neither is given as a value.", "The highest energy at which K 3p holds most of the states is −12.39 eV, and the next band begins 0.10 eV above that."]}, "run_times": {"this_property": ["Our DFT code, r²SCAN+rVV10 single point with density of states (28 atoms, 4×4×4 k-mesh, 8×8×8 k-mesh for the density of states): 5.0 min on 16 vCPUs (Intel Xeon)."]}}